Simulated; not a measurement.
{"formula": "Sr5GeBi2", "space_group": "Pnma", "property": "band gap", "method": {"name": "HSE06, without phonons or spin–orbit coupling, but for the values that name the coupling", "program": "dft", "known_error": "In our tests on 56 compounds of Tl, Pb or Bi, HSE06 without spin–orbit coupling missed the measured gap by 0.5 eV on average, and was usually too wide."}, "notes": ["The change that spin–orbit coupling makes to the gap is from HSE06 made self-consistent with it.", "In our tests on 16 gaps under 4 eV, HSE06 with the coupling was 0.2 eV narrower than measured on average, and it can be 1 eV narrower in an ionic crystal.", "The remaining notes are on the crystal's structure and ground state.", "The ground state's band edges weren't searched for again with spin–orbit coupling, so its gap with that may be too wide. The ground state's two gaps alone don't show whether spin–orbit coupling has inverted the bands."], "caution": "Some of these results are doubtful; see the notes after them.", "values": {"band_gap_eV": 0.58, "gap_type": "direct", "valence_top_at": "Γ", "conduction_bottom_at": "Γ", "least_direct_gap_eV": 0.58, "band_gap_with_spin_orbit_eV": 0.36, "least_direct_gap_with_spin_orbit_eV": 0.36}, "structure": {"cell": {"a": 13.692, "b": 9.987, "c": 8.565}, "sites": [["Sr", "4c", 0.0003, 0.25, 0.0542], ["Sr", "4c", 0.1936, 0.25, 0.6524], ["Sr", "4c", 0.2859, 0.25, 0.1758], ["Sr", "8d", 0.0807, 0.5256, 0.3299], ["Ge", "4c", 0.0066, 0.25, 0.4458], ["Bi", "8d", 0.1691, 0.0053, 0.9491]], "relaxed_in": "r²SCAN+rVV10", "starting_structure": "a guess, made by putting other elements into another crystal's structure, and relaxing or resizing it with learned potentials"}, "ground_state": {"method": "r²SCAN+rVV10", "program": "dft", "energy_above_hull_meV_per_atom": 0, "band_gap_eV": 0.53, "band_gap_with_spin_orbit_eV": 0.35, "magnetic_order": "none"}, "notes_on_the_results": {"notes": ["In so narrow a gap the coupling may have inverted the bands, which this calculation doesn't check."]}, "run_times": {"this_property": ["HSE06 single point with band energies, 2 runs (32 atoms): 44 s (4 k-points, bands at 6 k-points) and 48 s (8 k-points, bands at 4 k-points) on 32 vCPUs.", "HSE06+SOC single point (32 atoms, 8 k-points): 5.2 min on 32 vCPUs (Intel Xeon).", "Together these used 3.6 vCPU-hours."]}}